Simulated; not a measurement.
{"formula": "Sr2Ni7P4", "space_group": "Pmn2_1", "property": "orbital make-up of the electronic states", "method": {"name": "r²SCAN, with Löwdin's projections of the states", "program": "our DFT code", "known_error": "In our tests on 61 crystals, our DFT code and VASP agreed within 0.05 eV on a centre and 1 point on a share nine times in ten, but another choice of orbitals often changes a share by 10 to 60% of itself, and typically moves a centre by 0.1 eV, or by 0.3 for an early metal's d and 0.7 for a metal's p."}, "notes": ["Our DFT code projects the states on free atoms' orbitals, made orthogonal by Löwdin's method, and our own script averages over energy, so counts and shares are approximate.", "A shell's centre is the mean energy of the middle 80% of its filled states, over all its element's atoms, and its marks are the means around their 10% and 90% points. Its count includes its share of the bonds, so a formally empty shell has one too.", "Energies are from the Fermi level, and states are counted down to −12 eV, or −17 for P 3p. A shell may have gaps between its marks, so its centre is a mean and needn't be a level. Weight in a distant band can pull a mark far out, and the centre too.", "Densities of states are of both spins, and are converged to about 5%, except beside narrow peaks and in dips. Those at the Fermi level are averaged over about 0.1 eV, so beside a steep edge they take in its tail.", "The rest of the states lies in shells that aren't named, such as most elements' outer s, or in no orbital, as between the atoms. Most metals' empty p shells aren't projected on, so their neighbours' counts and shares take in part of that weight.", "The empty d shell of Sr is projected on for the shares, and not for the counts.", "The d shell of Sr is wide enough to take in part of the neighbours' states, so its weight at the Fermi level can be too high."], "values": {"filled_shells": {"Ni 3d": {"electrons_per_atom": 8.9, "centre_eV": -2.25, "lower_mark_eV": -4.3, "upper_mark_eV": -0.9}, "P 3p": {"electrons_per_atom": 4.1, "centre_eV": -4.75, "lower_mark_eV": -6.8, "upper_mark_eV": -1.3}}, "states_at_the_fermi_level_per_eV_per_atom": 0.59, "mean_states_per_eV_per_atom_in_ranges_from_the_fermi_level": {"−1.5 to 0 eV": 0.95, "−0.3 to 0 eV": 0.56, "0 to 0.3 eV": 0.51, "0 to 1.5 eV": 0.39}, "shares_at_the_fermi_level_percent": {"Ni 3d": 62, "P 3p": 21, "Sr 4d": 9, "the rest": 8}, "states_at_the_fermi_level_per_eV_per_atom_of_its_element": {"Sr 4d": 0.33, "Ni 3d": 0.68, "P 3p": 0.4}}, "structure": {"cell": {"a": 3.689, "b": 9.318, "c": 11.072}, "sites": [["Sr", "2a", 0, 0.0796, 0], ["Sr", "2a", 0, 0.4081, 0.1868], ["Ni", "2a", 0, 0.0981, 0.687], ["Ni", "2a", 0, 0.1814, 0.4181], ["Ni", "2a", 0, 0.4248, 0.4981], ["Ni", "2a", 0, 0.4257, 0.8776], ["Ni", "2a", 0, 0.7486, 0.0782], ["Ni", "2a", 0, 0.7574, 0.2956], ["Ni", "2a", 0, 0.8622, 0.7768], ["P", "2a", 0, 0.0052, 0.2767], ["P", "2a", 0, 0.3292, 0.6863], ["P", "2a", 0, 0.6584, 0.4737], ["P", "2a", 0, 0.6722, 0.8951]], "relaxed_in": "r²SCAN", "starting_structure": "a guess, made by putting other elements into another crystal's structure, and relaxing or resizing it with learned potentials"}, "ground_state": {"method": "r²SCAN", "program": "our DFT code", "energy_above_hull_meV_per_atom": 17, "magnetic_order": "none"}, "notes_on_the_results": {"notes": ["Within 1.5 eV of the Fermi level the density of states, per eV and atom and averaged over about 0.1 eV, is highest (1.89) at the lower end of that range. Within 1.5 eV of the Fermi level it is lowest (0.21) at +1.25 eV."]}, "run_times": {"this_property": ["Our DFT code, r²SCAN single point with density of states, 2 runs (26 atoms, 160 k-points, 756-point k-mesh for the density of states): 7.4 to 10 min each on 16 vCPUs (Intel Xeon).", "Of these, the runs added for the analysis of the shells (methods run: r²SCAN) used 2.7 vCPU-hours.", "Of these, the runs added for the analysis of the Fermi level (methods run: r²SCAN) used 2.0 vCPU-hours.", "A calculation may also rest on runs that weren't added for it."]}}